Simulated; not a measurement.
{"formula": "Mn3Ta2S8", "space_group": "Pbam", "property": "Bader charges", "method": {"name": "r²SCAN, with Bader's analysis of the density", "program": "our DFT code", "known_error": "In our tests on over 100 crystals, our DFT code's and VASP's mean charges of an element differed by 0.01 e in the median, and by about 0.3 e at most, in perchlorates, where our DFT code's match a calculation with all the electrons."}, "notes": ["Sites are numbered by element in the order of the structure's list, and are given only where an element's atoms differ by 0.05 e or more.", "A Bader charge is not an oxidation state: in a salt it's usually smaller, and in an alloy it also counts how the atoms share the space.", "Our own script averages the atoms' charges, and gives any maximum of the density on a bond between two like atoms of a non-metal or metalloid to those atoms.", "Electrons between the atoms, as in an electride, count as an atom's unless the density has a maximum there.", "The values leave out spin–orbit coupling.", "The remaining notes are on the crystal's structure and ground state.", "Without a U, r²SCAN can turn an insulating sulfide or selenide with moments into a metal, as r²SCAN did GaV₄S₈ in our tests, though most such metals had no gap in HSE06 either.", "r²SCAN can give a metal moments that are too large, or that the real one lacks, and can choose the wrong order."], "values": {"mean_charges_e": {"Mn": 1.07, "Ta": 1.86, "S": -0.86}, "charges_of_unlike_sites_e": {"Mn1": 0.96, "Mn2": 1.12, "S1": -0.99, "S2": -0.88, "S3": -0.79, "S4": -0.8}, "mean_basin_volumes_Å3": {"Mn": 11.2, "Ta": 12.4, "S": 25.4}}, "structure": {"cell": {"a": 10.694, "b": 14.803, "c": 3.337}, "sites": [["Mn", "2a", 0, 0, 0], ["Mn", "4g", 0.1431, 0.2714, 0], ["Ta", "4h", 0.1875, 0.8794, 0.5], ["S", "4g", 0.0207, 0.8451, 0], ["S", "4g", 0.2134, 1.0009, 0], ["S", "4h", 0.0814, 0.3704, 0.5], ["S", "4h", 0.2283, 0.715, 0.5]], "relaxed_in": "r²SCAN", "starting_structure": "a guess, made by putting other elements into another crystal's structure, and relaxing or resizing it with learned potentials"}, "ground_state": {"method": "r²SCAN", "program": "our DFT code", "energy_above_hull_meV_per_atom": 67, "magnetic_order": "ferromagnetic"}, "run_times": {"this_property": ["Our DFT code, r²SCAN single point with Bader charges (26 atoms, 192 k-points, spin-polarised): 1.8 min on 16 vCPUs (AMD EPYC)."]}}